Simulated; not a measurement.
{"formula": "Na2MoF8", "space_group": "P1", "property": "Bader charges", "method": {"name": "r²SCAN, with Bader's analysis of the density", "program": "our DFT code", "known_error": "In our tests on over 100 crystals, our DFT code's and VASP's mean charges of an element differed by 0.01 e in the median, and by about 0.3 e at most, in perchlorates, where our DFT code's match a calculation with all the electrons."}, "notes": ["Sites are numbered by element in the order of the structure's list, and are given only where an element's atoms differ by 0.05 e or more.", "A Bader charge is not an oxidation state: in a salt it's usually smaller, and in an alloy it also counts how the atoms share the space.", "Our own script averages the atoms' charges, and gives any maximum of the density on a bond between two like atoms of a non-metal or metalloid to those atoms.", "The remaining notes are on the crystal's structure and ground state.", "The gap of a halide in r²SCAN is typically 25 to 35% too narrow, by our tests."], "caution": "The crystal's structure or ground state is in some doubt; see the notes after the results.", "structure": {"cell": {"a": 5.108, "b": 5.18, "c": 6.355, "alpha": 113.78, "beta": 108.56, "gamma": 97.23}, "sites": [["Na", "1a", 0, 0, 0], ["Na", "1a", 0.5787, 0.6959, 0.3248], ["Mo", "1a", 0.1957, 0.3461, 0.6518], ["F", "1a", 0.2108, 0.6474, -0.0228], ["F", "1a", 0.3162, 0.0143, 0.5071], ["F", "1a", 0.2808, 0.3916, 0.3824], ["F", "1a", 0.4099, 0.2622, 0.9238], ["F", "1a", 0.5622, 0.6225, 0.8032], ["F", "1a", 0.864, 0.0769, 0.3221], ["F", "1a", 0.9009, 0.1505, 0.7076], ["F", "1a", 0.9769, 0.5965, 0.5847]], "relaxed_in": "r²SCAN", "starting_structure": "a guess, made by putting other elements into another crystal's structure, and relaxing or resizing it with learned potentials"}, "values": {"mean_charges_e": {"Na": 0.92, "Mo": 3.23, "F": -0.63}, "charges_of_unlike_sites_e": {"F1": -0.67, "F2": -0.59, "F3": -0.67, "F4": -0.64, "F5": -0.6, "F6": -0.66, "F7": -0.63, "F8": -0.61}, "mean_basin_volumes_Å3": {"Na": 8.5, "Mo": 7.4, "F": 14.1}}, "ground_state": {"method": "r²SCAN", "program": "our DFT code", "energy_above_hull_meV_per_atom": 0, "magnetic_order": "none"}, "notes_on_the_results": {"notes": ["The remaining notes are on the crystal's structure and ground state.", "The crystal's relaxation moved far from the starting structure."]}, "run_times": {"this_property": ["Our DFT code, r²SCAN single point with Bader charges (11 atoms, 288 k-points): 19 s on 16 vCPUs (Intel Xeon)."]}}